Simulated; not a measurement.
{"series": "Diffusion of Si along grain boundaries of Au (fcc)", "what_changes": "the boundary", "about": "These values are gathered from the members' own records, and the series may have further members that aren't given here. A pair of members is compared in the methods that have both. The methods disagree on it if two put it in opposite orders, each by more than any stated margin, and it's otherwise too close to tell if one is within that margin. Signs are counted likewise. A percentage is null where the mean size is within the margin. Agreement between methods doesn't show that they're right.", "quantities": [{"quantity": "activation energy in the easiest direction, in eV", "methods_and_checks": ["r²SCAN forms and saddles in the DFT code, from a learned potential's search, with the other methods as single points on those structures, scaled to their own lattices. They're at 0 K, with one defect in a small periodic cell. Each activation energy counts from the lowest state in its own cell, so a boundary that binds the mover can have a higher one than the crystal and still carry more. H, B, C, N and O were made to travel only as interstitials. This sort missed its lab check, of activation energies in metals. Differences between guests in one metal were off by 0.41 eV, or 148% of their measured size. Differences between metals' self-diffusion were off by 0.50 eV, or 54% of their measured size. Most guests' measurements are of the triple product, which includes segregation, and were compared with the route's top over the guest in the perfect crystal. The median of three of our higher-energy boundaries stood for a polycrystal. Each was taken in its easiest direction, though a real polycrystal needs the harder ones too."], "members": [{"member": "Σ11 (113)[1-10] symmetric tilt boundary", "r²SCAN": 0.45, "PBEsol": 0.78, "RPBE": 0.42}, {"member": "Σ5 (210)[001] symmetric tilt boundary", "r²SCAN": 0.49, "PBEsol": 0.62, "RPBE": 0.39}, {"member": "Σ5 (310)[001] symmetric tilt boundary"}]}, {"quantity": "segregation energy of the lowest state, in eV (negative where it's bound)", "methods_and_checks": ["r²SCAN forms and saddles in the DFT code, from a learned potential's search, with the other methods as single points on those structures, scaled to their own lattices. They're at 0 K, with one defect in a small periodic cell. Each activation energy counts from the lowest state in its own cell, so a boundary that binds the mover can have a higher one than the crystal and still carry more. H, B, C, N and O were made to travel only as interstitials. This sort missed its lab check, of activation energies in metals. Differences between guests in one metal were off by 0.41 eV, or 148% of their measured size. Differences between metals' self-diffusion were off by 0.50 eV, or 54% of their measured size. Most guests' measurements are of the triple product, which includes segregation, and were compared with the route's top over the guest in the perfect crystal. The median of three of our higher-energy boundaries stood for a polycrystal. Each was taken in its easiest direction, though a real polycrystal needs the harder ones too."], "members": [{"member": "Σ11 (113)[1-10] symmetric tilt boundary", "r²SCAN": -0.44, "RPBE": -0.41}, {"member": "Σ5 (210)[001] symmetric tilt boundary", "r²SCAN": -1.03, "PBEsol": -1.0, "RPBE": -0.88}, {"member": "Σ5 (310)[001] symmetric tilt boundary", "r²SCAN": -1.16, "PBEsol": -1.18, "RPBE": -1.02}]}, {"quantity": "activation energy in the easiest direction less the perfect crystal's, in eV", "methods_and_checks": ["r²SCAN forms and saddles in the DFT code, from a learned potential's search, with the other methods as single points on those structures, scaled to their own lattices. They're at 0 K, with one defect in a small periodic cell. Each activation energy counts from the lowest state in its own cell, so a boundary that binds the mover can have a higher one than the crystal and still carry more. H, B, C, N and O were made to travel only as interstitials. This sort missed its lab check, of activation energies in metals. Differences between guests in one metal were off by 0.41 eV, or 148% of their measured size. Differences between metals' self-diffusion were off by 0.50 eV, or 54% of their measured size. Most guests' measurements are of the triple product, which includes segregation, and were compared with the route's top over the guest in the perfect crystal. The median of three of our higher-energy boundaries stood for a polycrystal. Each was taken in its easiest direction, though a real polycrystal needs the harder ones too."], "members": [{"member": "Σ11 (113)[1-10] symmetric tilt boundary", "r²SCAN": 0.17, "RPBE": 0.2}, {"member": "Σ5 (210)[001] symmetric tilt boundary", "r²SCAN": 0.2, "PBEsol": 0.0, "RPBE": 0.18}, {"member": "Σ5 (310)[001] symmetric tilt boundary"}]}, {"quantity": "activation energy of that mover's dilute flux in the easiest direction less the perfect crystal's, in eV (with the segregation energy counted)", "methods_and_checks": ["r²SCAN forms and saddles in the DFT code, from a learned potential's search, with the other methods as single points on those structures, scaled to their own lattices. They're at 0 K, with one defect in a small periodic cell. Each activation energy counts from the lowest state in its own cell, so a boundary that binds the mover can have a higher one than the crystal and still carry more. H, B, C, N and O were made to travel only as interstitials. This sort missed its lab check, of activation energies in metals. Differences between guests in one metal were off by 0.41 eV, or 148% of their measured size. Differences between metals' self-diffusion were off by 0.50 eV, or 54% of their measured size. Most guests' measurements are of the triple product, which includes segregation, and were compared with the route's top over the guest in the perfect crystal. The median of three of our higher-energy boundaries stood for a polycrystal. Each was taken in its easiest direction, though a real polycrystal needs the harder ones too."], "members": [{"member": "Σ11 (113)[1-10] symmetric tilt boundary", "r²SCAN": -0.27, "PBEsol": -0.22, "RPBE": -0.21}, {"member": "Σ5 (210)[001] symmetric tilt boundary", "r²SCAN": -0.83, "PBEsol": -1.0, "RPBE": -0.7}, {"member": "Σ5 (310)[001] symmetric tilt boundary", "r²SCAN": -1.05, "PBEsol": -1.28, "RPBE": -0.87}], "agreement": {"margin": 0.05, "all methods": {"on_each_member's_sign": {"agree": 3, "disagree": 0}, "on_each_pair's_order": {"agree": 3, "disagree": 0}}, "PBEsol against r²SCAN": {"on_each_member's_sign": {"agree": 3, "disagree": 0}, "on_each_pair's_order": {"agree": 3, "disagree": 0}, "mean_difference": -0.117, "mean_absolute_difference_as_percent_of_the_mean_size": 20.9, "mean_absolute_difference_in_changes_between_members_as_percent_of_their_mean_size": 35.9}, "RPBE against r²SCAN": {"on_each_member's_sign": {"agree": 3, "disagree": 0}, "on_each_pair's_order": {"agree": 3, "disagree": 0}, "mean_difference": 0.123, "mean_absolute_difference_as_percent_of_the_mean_size": 17.2, "mean_absolute_difference_in_changes_between_members_as_percent_of_their_mean_size": 15.4}}}]}